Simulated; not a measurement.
{"property": "local vibrational modes of a defect", "host": "monoclinic ZrO₂", "formula": "ZrO2", "defect": "an interstitial F paired with an interstitial H", "symbol": "F_i–H_i", "charge": "0", "space_group_of_the_host": "P2_1/c", "series": ["Local modes of an interstitial H paired with another defect, in monoclinic ZrO₂", "Local modes of F_i–H_i in monoclinic ZrO₂, by charge", "Local modes of F_i–H_i(0) across hosts"], "method": "Every value is calculated by DFT, and not measured, in the plane-wave PAW program VASP 6.6.1, and is in the meta-GGA r²SCAN unless it's under another method's name. The cell has 72 sites, on the lattice of r²SCAN in our DFT code, with one mean-value k-point, a cutoff of 500 eV and the PAW files F_GW_new, H_GW, O_GW_new and Zr_sv_GW. Each run began with a rough one in PBEsol. The form and spin that it starts from were the lowest at this charge in HSE06, in a search of many sites, shapes and spins in our DFT code, on an earlier build, in which this charge is stable for some Fermi levels. That leaves out states whose carrier spreads into the host's bands. Such a search misses a lower form in about 4% of cases. r²SCAN relaxed that start, and moved each light atom (H#1 and F#2) by ±0.02 Å along three axes. The other force constants began as the perfect supercell's in r²SCAN, with guessed springs for new bonds. Those that a local mode needs were then calculated, by further moves along it, until at least 95% of it lay along calculated moves. That analysis is by our own code. To compare methods, the screened hybrid HSE06 and the GGAs PBEsol and RPBE were each set to relax the defect in that cell, and to move it there along the highest of those modes, up to three (only the highest of a degenerate set), allowing for a small change in their shape. All keep that one lattice. Each method's own would change its values. A stretch's anharmonic levels solve Schrödinger's equation on r²SCAN's curve along that mode alone. That leaves out its coupling to bends, rotation and the neighbours' own motion, which matters most for H between two atoms or in a strong hydrogen bond. There is no dispersion term, spin–orbit coupling, temperature or zero-point expansion of the lattice.", "lab_check": "For modes of H, r²SCAN passed a check against 43 measured lines, mostly stretches, in Si, Ge, III–V and II–VI compounds and oxides. Taking the anharmonic fundamental where one is given, it was 3.3% off on average and 12% at worst, and its changes between defects in one host were 15% off, with the right sign in all 61 that were over 3%. Ten of those stretches have only a harmonic value, which was 5% too high on average. With the same anharmonic shifts, HSE06 was about 4% off (mostly too high), PBEsol 6% (mostly too low) and RPBE 3%. For modes of heavier atoms, r²SCAN passed a check against 45 measured lines in semiconductors, with none in an oxide. It found no mode for one. Its harmonic values of the rest were 2.0% off on average and 9% at worst, and its changes between defects in one host were 8% off, with the right sign in 269 of the 270 that were over 3%. HSE06 was about 2% off, and PBEsol and RPBE 3 to 4% too low. Over both H and heavier atoms, 45 isotope shifts were 4.6% off. Most of the measured lines were read in abstracts, reviews and tables, and no mode in a gap of the host's bands was among them.", "known_error": "In 95 defects in oxides, nitrides and other crystals with wide gaps, a cell of about twice this size changed local modes by 0.5% on average and 2.6% at most, but for one that relaxed otherwise. A 2×2×2 k-mesh changed those of about 120 defects by 0.2% on average and 3% at most. Harder PAW files at 950 eV changed 115 defects' modes by 0.5% on average and 7% at most. Moving every atom changed three defects' by at most 0.2%. A mode near a band's edge can count as local in one cell and not in another, and one can be missed if it's weakly localised, above all in a gap, or if it lies mostly on a displaced neighbour. Under 1,000 cm⁻¹ HSE06's values, which come from its forces, are now and then rough. ", "definitions": "A local mode here lies outside the perfect crystal's phonon bands (over 1% above their top, or in a gap and 2.5% clear of them), and has at least 30% of its kinetic energy on the light atoms and their neighbours. The defect's other atoms may have modes of their own, which are given apart, and only where they were calculated and lie over 2% above the bands. The point group is that of the atoms within about 3 Å of the defect, to 0.05 Å. Modes that it makes degenerate are given as one, at their mean, since the cell's shape and its k-points can split them, and can lower the point group too. Wavenumbers are harmonic unless they're called anharmonic, and are for each element's commonest isotope. Whether a mode shows in infrared absorption or Raman scattering isn't calculated. A light atom's force constants and own wavenumbers are with every other atom held, along its three principal axes, and aren't lines of a spectrum. Its quartiles are those of the wavenumbers among which its kinetic energy along that axis is shared once all atoms move. Inside the host's bands these are rough, since they rest mostly on the perfect crystal's force constants, and are no sharp lines. A small v is a vacancy.", "notes": ["In the search r²SCAN preferred a somewhat different structure, so in r²SCAN this one may be metastable."], "structure_in_r²SCAN": {"shape": "One H lies between the sites, with 1 O at 0.97 Å. One F lies between the sites, with 3 Zr at 2.14 to 2.50 Å and 6 O at 2.28 to 2.57 Å. Those two atoms are 3.22 Å apart.", "point_group": "C1", "atoms_Å": {"H#1": "0.000 0.000 0.000", "F#2": "-0.515 2.568 1.879", "O#3": "-0.296 0.794 0.471", "Zr#4": "0.685 2.756 0.119", "O#5": "-1.170 1.657 3.861", "Zr#6": "0.204 0.560 2.763", "Zr#7": "-2.369 0.011 0.538", "Zr#8": "-2.567 3.083 3.210", "O#9": "-1.040 3.832 -0.218", "O#10": "-1.563 4.755 2.539", "O#11": "1.838 1.617 1.759", "O#12": "1.415 4.231 1.514", "O#13": "-1.092 -1.503 -0.157"}, "largest_force_left_eV/Å": 0.007}, "electrons_in_r²SCAN": {"net_spin_μB": 0, "least_gap_within_one_spin_at_the_k_point_eV": 4.27, "energies_of_other_net_spins_above_it_unrelaxed_eV": {"2 μB": 4.35}}, "top_of_the_host's_phonon_bands_in_r²SCAN": "806 cm⁻¹, from the force constants of a perfect cell of 144 sites. Those lack the long-range field of the longest longitudinal optical waves, which may lie higher, or in a gap. Without that field a gap among the optical bands can also close, and a mode in it then isn't listed.", "local_modes": [{"r²SCAN_wavenumber_cm⁻¹": 3603, "degeneracy": 1, "lies": "347% above the host's phonon bands", "motion": "It mainly stretches O#3–H#1.", "shares_of_its_kinetic_energy": {"H#1": 0.94, "O#3": 0.06}, "moves_for_a_longest_of_1": {"H#1": "0.34 -0.80 -0.49", "O#3": "-0.02 0.05 0.03"}, "changes_of_bonds_with_those_moves": {"H#1–O#3": 1.06, "H#1–Zr#7": 0.44}, "isotopes_in_r²SCAN": [{"change": "D in place of H at H#1", "wavenumber_cm⁻¹": 2620, "shift_cm⁻¹": -982.8, "ratio_of_H's_to_D's": 1.375}, {"change": "¹⁸O in place of ¹⁶O at O#3", "wavenumber_cm⁻¹": 3591, "shift_cm⁻¹": -11.2}], "anharmonic_in_r²SCAN": {"fundamental_cm⁻¹": 3413, "change_from_the_harmonic_%": -5.3, "first_overtone_cm⁻¹": 6627, "fundamental_with_D_cm⁻¹": 2521, "ratio_of_H's_to_D's": 1.354, "change_in_O#3–H#1_in_Å_and_energy_in_eV": ["-0.253 2.940", "-0.126 0.501", "0.000 0.000", "0.126 0.269", "0.253 0.816", "0.379 1.409", "0.505 1.949"], "notes": ["Of the terms that are left out, the neighbours' giving way to its mean pull would by itself lower it by roughly 2%."]}, "by_method_cm⁻¹": {"r²SCAN": 3603, "HSE06": 3670, "PBEsol": 3360, "RPBE": 3529}, "methods'_range_as_%_of_their_mean": 8.8}, {"r²SCAN_wavenumber_cm⁻¹": 903, "degeneracy": 1, "lies": "12% above the host's phonon bands", "motion": "H#1 moves across its bond to O#3: a bend, or wag.", "shares_of_its_kinetic_energy": {"H#1": 0.83, "O#3": 0.1}, "moves_for_a_longest_of_1": {"H#1": "0.62 0.56 -0.55", "O#3": "-0.04 -0.07 0.03"}, "changes_of_bonds_with_those_moves": {"H#1–Zr#7": 0.73}, "isotopes_in_r²SCAN": [{"change": "D in place of H at H#1", "no_value": "It then mixes with other modes, or no longer counts as local."}, {"change": "¹⁸O in place of ¹⁶O at O#3", "wavenumber_cm⁻¹": 898, "shift_cm⁻¹": -4.6}], "by_method_cm⁻¹": {"r²SCAN": 903, "HSE06": 933, "PBEsol": 882, "RPBE": 873}, "methods'_range_as_%_of_their_mean": 6.7}], "light_atoms_in_r²SCAN": [{"atom": "H#1", "neighbours_Å": {"O#3": 0.97, "Zr#7": 2.429}, "angle_between_them_°": 66, "nearest_N_O_or_F_that_it_faces": "O#13, at 1.86 Å from it and 2.51 Å from O#3, with an angle of 122° at the H", "principal_axes": [{"axis": "-0.34 0.80 0.49", "force_constant_eV/Å²": 45.4, "own_wavenumber_cm⁻¹": 3502, "quartiles_cm⁻¹": [3600, 3600, 3600]}, {"axis": "-0.62 -0.58 0.53", "force_constant_eV/Å²": 2.7, "own_wavenumber_cm⁻¹": 854, "quartiles_cm⁻¹": [900, 900, 900]}, {"axis": "0.71 -0.12 0.70", "force_constant_eV/Å²": 2.07, "own_wavenumber_cm⁻¹": 748, "quartiles_cm⁻¹": [760, 800, 800]}], "harmonic_zero_point_energy_saved_by_D_meV": 90}, {"atom": "F#2", "neighbours_Å": {"Zr#4": 2.139, "O#3": 2.275, "O#5": 2.277, "Zr#6": 2.309, "Zr#8": 2.499, "O#9": 2.505, "O#10": 2.513, "O#11": 2.541, "O#12": 2.574}, "principal_axes": [{"axis": "-0.45 -0.03 0.89", "force_constant_eV/Å²": 15.1, "own_wavenumber_cm⁻¹": 465, "quartiles_cm⁻¹": [310, 430, 590]}, {"axis": "-0.21 0.97 -0.07", "force_constant_eV/Å²": 9.9, "own_wavenumber_cm⁻¹": 376, "quartiles_cm⁻¹": [240, 340, 450]}, {"axis": "0.87 0.22 0.45", "force_constant_eV/Å²": 3.54, "own_wavenumber_cm⁻¹": 225, "quartiles_cm⁻¹": [110, 140, 240]}]}], "bonds_by_method_Å": {"H#1–O#3": {"r²SCAN": 0.97, "HSE06": 0.967, "PBEsol": 0.99, "RPBE": 0.976}, "H#1···O#13": {"r²SCAN": 1.864, "HSE06": 1.843, "PBEsol": 1.79, "RPBE": 1.886}, "F#2–Zr#4": {"r²SCAN": 2.139, "HSE06": 2.12, "PBEsol": 2.123, "RPBE": 2.149}}, "host_crystal": {"primitive_cell_Å": ["5.1534 0.0000 -0.0098", "0.0000 5.2249 0.0000", "-0.8617 0.0000 5.2606"], "supercell_matrices": {"72 sites": [[-1, 1, 1], [-1, -1, 1], [1, 0, 2]]}}, "run_times": ["r²SCAN relaxation, force constants and local modes, in VASP, in the small cell (74 atoms): 4,126 s on 16 vCPUs (AMD EPYC).", "HSE06 relaxation and displacements, in VASP, in the small cell (74 atoms): 2,659 s on 32 vCPUs (Intel Xeon).", "PBEsol relaxation and displacements, in VASP, in the small cell (74 atoms): 474 s on 16 vCPUs (AMD EPYC).", "RPBE relaxation and displacements, in VASP, in the small cell (74 atoms): 550 s on 16 vCPUs (AMD EPYC).", "r²SCAN single point at another spin, in VASP, in the small cell (74 atoms): 376 s on 16 vCPUs (AMD EPYC)."]}